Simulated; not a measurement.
{"title": "Electromigration barriers: the Ru interstitial in RuSi", "crystal": {"formula": "RuSi", "structure": "CsCl type", "space group": "Pm-3m (221)", "r²SCAN conventional cell's edges in Å, and its angles": [2.914, 2.914, 2.914, 90.0, 90.0, 90.0]}, "method": "Plane-wave PAW DFT in our DFT code, in a periodic cell of 108 sites, at the perfect crystal's lattice at 0 K, with no spin–orbit coupling or zero-point energy. The learned potential PET-MAD proposed the starting structures, and gives none of the values. Structures and vibrations are r²SCAN's, without spin, with 0.25 eV of Gaussian smearing and k-points about 0.25 Å⁻¹ apart. Energies are single points on an interpolated mesh that is three times as fine, extrapolated from 0.15 eV of smearing to none, each with a search for lower electronic and magnetic states at 0.36 Å⁻¹. PBEsol and RPBE take those structures, scaled to their own volumes of the crystal. The smooth cutoff's middle is 450 eV in r²SCAN and 360 eV in the others. Each energy is corrected to zero pressure, by r²SCAN's stress and bulk modulus.", "lab_check": "This method missed its lab check. The main method differed from the measured values of 12 energies of vacancies' formation and migration by 12% on average; 5 elements' activation energies of self-diffusion by 3% on average; 5 elements' diffusion coefficients at high temperatures by a factor of 6.9 on average (all too low); 7 tracers' activation energies in compounds by 27% on average (5 too high); and 4 tracers' diffusion coefficients in compounds by a factor of 110 on average (all too low). Those are in Al, Co, Cu, Mo, MoSi2, Ni2Si, Ni3Al, NiAl, TiAl and W, and we found no firm value for Ru, Rh or Ir. Only the compounds' tracers were outside our limits. Compounds were taken as exactly stoichiometric, though a slight excess of one element can move their energies by more than these misses.", "our_tests": "In r²SCAN, in five or six crystals of high symmetry, cells of over twice the size moved 24 single defects' formation energies by 2% on average (0.13 eV at most), and 10 vacancies' barriers by 2% (0.08 eV). One of those cells' 9 searches for an interstitial missed its lowest form, by 0.2 eV. Denser k-points moved such energies by under 1% on average, and prefactors by up to threefold. A second search, on another potential, repeated 20 of 20 defects' barriers, and VASP's single points differed on 13 by under 1% on average (0.04 eV at most). A search can still miss a lower form or route. ", "about": "As this defect travels it carries 1 Ru atom with it. A migration barrier is the highest saddle of the lowest route found on which the defect advances without end, over the lowest form that has the same atoms, which needn't lie on that route. How much it carries depends on its number too, so the activation energy adds its formation energy, with atoms taken from or given to the bulk. That is an effective energy at 300 °C, with the chemical potentials that the bulk's single defects set at the exact composition. Rates are from classical harmonic transition-state theory, with the forms in equilibrium with each other, and are poor for barriers under about 0.15 eV. All methods use r²SCAN's vibrations of all the free atoms, in which any mode under 1.0 THz counts as that, but for a saddle's unstable one. Diffusion is that of a walk on the listed hops. A hop with no prefactor of its own takes that of r²SCAN's limiting one, and a form with no vibrations of its own takes the entropy of r²SCAN's lowest. The walk's count of parallel paths can be threefold off. The temperatures stand for a working chip, an accelerated test and the hottest step in making its wiring, at zero pressure. The current's force isn't calculated here. Lengths are in Å, volumes in Å³, charges in e and moments in μB. Bader charges are rough, and are left out where the program found their basins unstable.", "search": {"about": "The potential tried the extra atom's hops, alone and in exchange with a neighbour. The defect could have at most two further misplaced atoms or empty sites, within about 5 Å. It sought no saddle over 7 eV. r²SCAN screened the likely hops by single points, and refined the lowest routes by climbing-image elastic bands.", "on the potential": {"forms": 4, "elastic bands": 263}, "in r²SCAN": {"single points": 16, "relaxations": 1, "elastic bands": 1}}, "effective formation energy of its lowest form, eV": {"r²SCAN": 8.3, "PBEsol": 8.11, "RPBE": 7.44, "spread": "0.86 eV, or 11% of their mean size"}, "supercell": [[8.7413, 8.7413, 0.0], [8.7413, 0.0, 8.7413], [8.7413, -8.7413, 0.0]], "perfect crystal, in r²SCAN": {"Si": {"mean Bader charge": 0.77, "mean Bader volume": 9.7}, "Ru": {"mean Bader charge": -0.77, "mean Bader volume": 15.1}}, "forms, with energies over each method's lowest": [{"form": 1, "energy, eV": {"r²SCAN": 0.0, "PBEsol": 0.0, "RPBE": 0.0}, "in r²SCAN": {"parts": [{"part": "Ru interstitial", "neighbours": {"Si": "2 at 2.16, 4 at 2.67", "Ru": "1 at 2.22, 2 at 2.53"}, "Bader charge": -1.22, "Bader volume": 15.2}], "dumbbell": "Ru and Ru share Ru's site, 2.22 Å apart along about ⟨110⟩.", "other atoms far off any site, with that distance": [["Ru", 1.11]], "structure": {"elements, in order": "Si54Ru55", "positions": [[10.3348, -7.1479, 1.835], [4.4071, -1.4737, 1.4624], [4.4046, 1.4436, 1.4496], [13.1201, -7.2815, 4.3679], [13.1119, -4.3708, 1.4246], [7.2676, -4.3342, 1.4625], [7.3013, -1.4402, 1.4353], [7.2992, -1.4422, 4.3222], [7.2973, 1.4439, 1.4548], [7.2804, 1.4608, 4.3718], [16.0604, -7.3193, 7.379], [7.2977, 4.3365, 1.4497], [16.0226, -4.379, 4.3682], [15.8886, -1.5941, 1.8358], [10.1849, -4.3368, 1.4495], [10.2012, -4.3625, 4.3679], [10.1854, -1.444, 1.4548], [10.2023, -1.4609, 4.3718], [10.1634, -1.422, 7.379], [10.1814, 1.4401, 1.4352], [10.1835, 1.4421, 4.3221], [10.3354, 1.594, 6.9057], [10.215, 4.334, 1.4626], [10.2013, 4.3788, 4.373], [18.9263, -4.3366, 7.2915], [10.1635, 7.3193, 1.3621], [18.9435, -1.4609, 4.3693], [13.1118, -4.3708, 4.4688], [13.112, -4.3706, 7.2994], [13.078, -1.4437, 1.4498], [13.1037, -1.46, 4.3682], [13.1484, -1.4737, 7.2788], [13.0755, 1.4736, 1.4624], [13.1202, 1.4599, 4.373], [13.146, 1.4437, 7.2914], [13.1119, 4.3705, 1.4418], [13.1121, 4.3706, 4.2724], [13.112, 4.3706, 7.3166], [13.1038, 7.2813, 4.3731], [21.8194, -1.4436, 7.2915], [16.0089, -4.3342, 7.2786], [16.0404, -1.4423, 4.4191], [16.0425, -1.4402, 7.3059], [16.0606, 1.4221, 1.3621], [16.0217, 1.4607, 4.3693], [16.0386, 1.4439, 7.2863], [16.0227, 4.3624, 4.3731], [16.039, 4.3367, 7.2915], [15.8892, 7.1478, 6.9057], [18.9267, -1.4439, 7.2863], [18.9247, 1.4421, 4.4188], [18.9227, 1.4401, 7.3058], [18.9563, 4.3341, 7.2786], [21.8168, 1.4736, 7.2787], [2.965, -2.965, 0.0], [3.1518, -0.1, -0.0002], [2.9522, -0.0058, 2.9421], [2.9014, 2.9014, -0.0005], [5.7763, -5.7764, 0.0], [5.8565, -2.885, 0.0001], [5.8257, -2.9157, 2.9], [5.9187, 0.0262, 0.0], [5.8409, -0.0132, 2.9106], [5.7892, 0.0056, 5.799], [5.8113, 2.9299, -0.0001], [5.8444, 2.8965, 2.9128], [5.8401, 5.8398, 0.0004], [8.6411, -5.5894, -0.0002], [8.7356, -5.7892, 2.9421], [8.7678, -2.8226, 0.0], [8.7282, -2.9005, 2.9105], [8.747, -2.9523, 5.7989], [8.7414, 0.0, -0.0001], [8.7413, -0.0002, 2.9105], [8.7415, 0.0001, 5.8027], [8.7149, 2.8226, -0.0002], [8.7543, 2.9002, 2.9105], [8.7359, 2.9523, 5.7988], [8.8416, 5.5894, 0.0], [8.7468, 5.7887, 2.9425], [11.7183, -5.7644, 2.9632], [11.6569, -5.8258, 5.8412], [11.6714, -2.93, 0.0], [11.638, -2.897, 2.9128], [11.6449, -2.9036, 5.8388], [11.5641, -0.0262, -0.0002], [11.6416, 0.0129, 2.9105], [11.6937, -0.0055, 5.7988], [11.6261, 2.8849, -0.0002], [11.6568, 2.9154, 2.8997], [11.7186, 2.9773, 5.7774], [11.6449, 5.8375, 2.9025], [11.6382, 5.8445, 5.8284], [14.579, -5.8377, 5.8388], [14.5052, -2.9775, 2.9639], [14.567, -2.9156, 5.8415], [14.331, 0.1, 0.0001], [14.5302, 0.0053, 2.9424], [14.5823, -0.0131, 5.8307], [14.5789, 2.9034, 2.9024], [14.5859, 2.8968, 5.8283], [14.5056, 5.7642, 5.778], [17.4696, -2.9003, 5.8307], [17.4825, -0.0002, 2.9383], [17.4827, 0.0, 5.8306], [17.4957, 2.9003, 5.8305], [20.383, 0.0131, 5.8305], [0.7842, 0.7844, -0.0007], [-0.7846, -0.785, 0.0006]]}}}], "hops, with energies likewise": [{"hop": 1, "from form": 1, "to form": 1, "moves": ["Ru goes 1.35 Å along about ⟨100⟩"], "saddle, eV": {"r²SCAN": 0.65, "PBEsol": 0.66, "RPBE": 0.59}, "r²SCAN Vineyard prefactor from form 1, THz": 3.6}], "directions": {"in any direction": {"the hops in one period of r²SCAN's route, each in some orientation and sense": [1, 1], "limiting hop": {"r²SCAN": 1, "PBEsol": 1, "RPBE": 1}, "migration barrier, eV": {"r²SCAN": 0.65, "PBEsol": 0.66, "RPBE": 0.59, "spread": "0.07 eV, or 10% of their mean size"}, "activation energy, with its formation, eV": {"r²SCAN": 8.96, "PBEsol": 8.77, "RPBE": 8.03, "spread": "0.93 eV, or 11% of their mean size"}, "r²SCAN migration volume": 1.1, "rates": {"r²SCAN unstable mode, i THz": 1.4, "r²SCAN Vineyard prefactor from form 1, in the fixed cell, THz": 3.6, "prefactor with thermal expansion, as used, THz": 7.0, "log10 of the passages over one such saddle each way, per second, over the number of defects in the lowest form": {"100 °C": {"r²SCAN": 4.0, "PBEsol": 4.0, "RPBE": 4.9, "spread": 0.9}, "300 °C": {"r²SCAN": 7.1, "PBEsol": 7.1, "RPBE": 7.6, "spread": 0.5}, "400 °C": {"r²SCAN": 8.0, "PBEsol": 7.9, "RPBE": 8.4, "spread": 0.5}}}, "log10 of the defect's own diffusion coefficient at 300 °C, in cm²/s": {"r²SCAN": -8.1, "PBEsol": -8.2, "RPBE": -7.6}, "limiting saddle, in r²SCAN": {"moving atoms": [{"element": "Ru", "off the straight line": 0.02, "neighbours": {"Si": "2 at 2.12, 2 at 2.65", "Ru": "2 at 2.28"}, "Bader charge": -1.21, "Bader volume": 15.4}], "structure": {"elements, in order": "Si54Ru55", "positions": [[10.1981, -7.0533, 1.9088], [4.4987, -1.5599, 1.6193], [4.3339, 1.4242, 1.3558], [13.1183, -7.2842, 4.365], [13.1136, -4.3565, 1.4358], [7.2829, -4.3565, 1.4357], [7.3189, -1.4401, 1.4443], [7.295, -1.4374, 4.3644], [7.3004, 1.4491, 1.4551], [7.2781, 1.457, 4.3761], [16.0626, -7.3171, 7.3854], [7.2802, 4.3346, 1.4487], [16.0101, -4.3717, 4.3053], [15.8978, -1.5598, 1.6192], [10.1982, -4.3087, 1.4607], [10.1982, -4.3539, 4.385], [10.1982, -1.4411, 1.4568], [10.1982, -1.4514, 4.3877], [10.1982, -1.5002, 7.372], [10.1982, 1.4392, 1.4363], [10.1982, 1.435, 4.3133], [10.1981, 1.688, 6.8323], [10.1982, 4.3327, 1.4309], [10.1982, 4.3873, 4.3561], [18.9395, -4.3086, 7.2807], [10.1982, 7.241, 1.3688], [18.9394, -1.4515, 4.3533], [13.1276, -4.3718, 4.4357], [13.1162, -4.4067, 7.2924], [13.0776, -1.4401, 1.4443], [13.1014, -1.4374, 4.3643], [13.2399, -1.5598, 7.1217], [13.096, 1.4491, 1.4551], [13.1183, 1.457, 4.3761], [13.0751, 1.4242, 7.3854], [13.1162, 4.3346, 1.4487], [13.1275, 4.3696, 4.3053], [13.1135, 4.3848, 7.3055], [13.1014, 7.3039, 4.3767], [21.8188, -1.4401, 7.2968], [16.0242, -4.3565, 7.3055], [16.0363, -1.4374, 4.3767], [16.0602, -1.4401, 7.2967], [16.0625, 1.4241, 1.3558], [16.0193, 1.4571, 4.365], [16.0417, 1.4491, 7.286], [16.0101, 4.3695, 4.4358], [16.0214, 4.3346, 7.2925], [15.8977, 7.1815, 7.1218], [18.9395, -1.4411, 7.2843], [18.9395, 1.435, 4.4278], [18.9395, 1.4392, 7.3049], [18.9394, 4.3328, 7.3104], [21.8372, 1.4491, 7.2861], [2.9244, -3.092, -0.0001], [3.3949, -0.4402, -0.0001], [2.9386, -0.002, 2.9227], [2.9361, 3.0801, 0.0001], [5.8183, -5.8162, 0.0], [5.8449, -2.913, -0.0001], [5.8567, -2.9408, 2.9286], [6.0202, 0.028, -0.0001], [5.8523, -0.0043, 2.9234], [5.8029, -0.0044, 5.8176], [5.8369, 2.9251, 0.0], [5.8312, 2.8984, 2.9062], [5.8102, 5.8282, 0.0], [8.7192, -5.6612, 0.0], [8.6879, -5.7535, 2.9666], [8.7421, -2.8534, 0.0], [8.7414, -2.8883, 2.9206], [8.7446, -2.9183, 5.831], [8.7974, -0.0133, -0.0001], [8.7477, 0.0109, 2.9173], [8.7166, -0.002, 5.8183], [8.7381, 2.8357, 0.0], [8.7467, 2.9106, 2.9022], [8.6879, 2.9878, 5.7745], [8.7307, 5.6493, 0.0], [8.7446, 5.8229, 2.9102], [11.7084, -5.7535, 2.9666], [11.6497, -5.8307, 5.839], [11.6543, -2.8534, 0.0], [11.655, -2.8883, 2.9206], [11.6518, -2.9183, 5.831], [11.5991, -0.0133, 0.0], [11.6487, 0.0108, 2.9173], [11.6798, -0.0019, 5.8184], [11.6583, 2.8357, 0.0], [11.6497, 2.9105, 2.9022], [11.7084, 2.9878, 5.7746], [11.6518, 5.8229, 2.9102], [11.655, 5.853, 5.8206], [14.5652, -5.8429, 5.835], [14.5397, -2.9407, 2.9286], [14.598, -2.9408, 5.8125], [14.3763, 0.0279, -0.0001], [14.5441, -0.0043, 2.9234], [14.5935, -0.0043, 5.8176], [14.5652, 2.8984, 2.9062], [14.5724, 2.8984, 5.835], [14.5397, 5.8005, 5.8126], [17.4827, -2.8883, 5.8207], [17.4579, -0.002, 2.9227], [17.489, 0.0109, 5.8238], [17.488, 2.9106, 5.839], [20.3899, 0.0108, 5.8238], [1.4572, 0.7692, -0.0001], [-0.4808, -0.4401, -0.0001]]}}}}, "for reference, copper's vacancy, calculated alike": {"migration barrier, eV": {"r²SCAN": 0.81, "PBEsol": 0.82, "RPBE": 0.69}, "activation energy, with its formation, eV": {"r²SCAN": 1.96, "PBEsol": 2.07, "RPBE": 1.68}}, "doubts": ["Some of these results are doubtful; see the notes after them."], "notes_on_the_results": {"doubts": ["The potential's search left paths untried or unsettled that might be lower.", "In crystals of this type an interstitial's barrier can depend strongly on the cell's size and shape."]}, "run_times": ["r²SCAN relaxation of the crystal, and its stresses in each functional, in our DFT code (2 atoms): 18 s on 16 vCPUs (AMD EPYC).", "r²SCAN relaxation in our DFT code (108 atoms): 10 s on 16 vCPUs (AMD EPYC).", "r²SCAN single point, with a search for lower electronic states, in our DFT code (108 atoms): 209 s on 16 vCPUs (AMD EPYC).", "PBEsol single point, with a search for lower electronic states, in our DFT code, 3 runs (108 to 109 atoms): 13 to 20 s each on one H200.", "RPBE single point, with a search for lower electronic states, in our DFT code, 3 runs (108 to 109 atoms): 12 to 15 s each on one H200.", "r²SCAN vibrations in our DFT code, 4 runs (108 to 109 atoms): 12 to 155 s each on one H200.", "search for forms and paths on a learned potential (109 atoms): 7,633 s on 16 vCPUs (Intel Xeon).", "r²SCAN single points on proposed structures in our DFT code, 3 runs (109 atoms): 156 to 229 s each on 16 vCPUs (AMD EPYC).", "r²SCAN relaxation in our DFT code (109 atoms): 11 s on one H200.", "r²SCAN climbing-image elastic band in our DFT code (109 atoms): 27 s on one H200.", "r²SCAN single point, with a search for lower electronic states, in our DFT code, 2 runs (109 atoms): 21 to 32 s each on one H200."]}